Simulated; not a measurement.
{"reaction": "WF6 + Si2H6 → W(SiH3)F5 + SiH3F", "what": "Silylation in the gas: F on W changes places with SiH3 on the Si of Si2H6.", "about": "One reaction of two uncharged molecules in the gas. The first is a precursor for atomic layer or chemical vapour deposition, a fragment of one or the product of its earlier exchanges, and the other a co-reactant, etchant, by-product or radical that it may meet. Such reactions run where doses overlap, and are only analogues of those on a surface. The reaction was listed by rule, so the same pair may react faster in another way, and its molecules may never have been made. Each is taken as a monomer, though some, such as BH3 and many of Al's, dimerise. Formulas show which atoms are joined, and no multiple bonds.", "method": {"program": "PySCF 2.15.1, in Gaussian basis sets with density fitting. Elements beyond Kr have scalar-relativistic core potentials, and lighter ones no relativity.", "search": "The learned potential OrbMol-v2 searched each molecule's shapes, conformers and spins. It sought the path from random guesses with the bonds half made, and by drawing the free molecules together, and followed each saddle down on both sides. Isomers of one complex are taken to interconvert freely.", "structures": "The lowest few forms of each molecule and the lowest path's saddles were relaxed in ωB97X-D3(BJ), in def2-TZVP with def2-SVP on C and H. So were that path's intermediates, and the reactants' complex and the deepest one where the potential binds them by over 34 kJ/mol, in one whole spin. That functional also gave the harmonic vibrations (by finite differences), the dipoles, the Mayer bond orders and the Hirshfeld charges, whose free atoms are spherical, spin-restricted Hartree–Fock ones.", "energies": "Single points on those structures in def2-TZVPD, with no counterpoise correction. ωB97M-V is the main method, and each molecule has the spin that is lowest in it. Open shells are unrestricted, and so is a singlet saddle, pair's complex or molecule with a partly filled d shell, where ωB97X-D3(BJ) finds that lower. Those states were tested for stability only in that functional, from which the others start. The d⁰ molecules of Cr, Ru and Os were tested too, unless a doubt says otherwise, but are taken as open shells only where all four functionals prefer that by 8 kJ/mol or more, since exact exchange favours it. Other singlet molecules are restricted and untested. r²SCAN has no exact exchange, and usually puts barriers too low. Spin–orbit coupling is left out, but for the levels of free O, OH and halogen atoms, which are from separate first-order PBE0 runs in our DFT code.", "CCSD(T)": "On restricted Hartree–Fock orbitals with a frozen core, in def2-TZVPP, plus MP2's change on going to def2-QZVPP. It isn't extrapolated to a complete basis. Transition metals' outer s and p shells, and the d shells of Ga to Br and In to I, are correlated in these valence bases with no counterpoise correction, which overbinds their saddles and complexes (by up to 26 kJ/mol, or 39%, in a few tests in MP2).", "thermal_terms": "Ideal gases at 1 bar, of rigid rotors with unscaled harmonic vibrations, each in one conformer. The entropy of modes under about 100 cm⁻¹ is damped by Grimme's formula. All the methods share these terms.", "rates": "Transition-state theory from the free reactants over each saddle, with Eckart's tunnelling. That is in series with their meeting, as hard spheres 5 Å across, and with the products' parting, by detailed balance with such a meeting (or for a single product, with its falling apart at kT/h). They're forward rates, in the limit of high pressure, with any complex in a steady state. An error of 10 kJ/mol changes one eightfold at 300 °C. The shared entropies' error can be tenfold too, and isn't in the spread."}, "known_errors": ["Against measurements on small molecules, ωB97M-V missed three of our five marks. Its reaction enthalpies are off by 7 kJ/mol on average (8%) in 27 cases with no transition metal, which passed, and by 20 (24%) in 14 with one, which missed. Its 16 rates of abstraction are off threefold on average, which passed. Its 12 other rates are off twentyfold, and their changes between like cases by 106%, which missed. The worst are its only two of transition metals: Ti(NMe2)4 with NH3 is ten million times too slow, for no known reason, and Fe(CO)4 with H2, which changes spin, 20,000 times too fast. Its 20 activation energies are off by 7 kJ/mol (42%), which missed. In that order CCSD(T), which lacks that Ti case, is off by 6%, 16%, elevenfold, eightfold and 21%. Four more cases have no calculated rate. Nearly all the rates are of silanes and germanes, and none is of Mo, W, Ru, Rh or Ir, nor of an exchange between centres, a silylation, an addition to an oxo or a transfer of O.", "In 47 random cases with a rate, most of them small, a separate search from other random starts gave one over ten times higher in 1 (2%), by 300,000 times, and over ten times lower in 2.", "DFT refines only the potential's lowest saddle for a stage, unless that fails. "], "molecules": {"WF6": {"spin": "singlet", "reacting_bonds": ["W–F 1.84 Å, order 1.09"], "charges_e": ["W +0.99"], "dipole_D": 0.0, "symmetry_number": 24}, "Si2H6": {"spin": "singlet", "reacting_bonds": ["Si–Si 2.33 Å, order 0.95"], "charges_e": ["Si +0.20"], "dipole_D": 0.0, "symmetry_number": 6}, "W(SiH3)F5": {"spin": "singlet", "reacting_bonds": ["W–Si 2.56 Å, order 0.96"], "charges_e": ["W +0.82"], "dipole_D": 1.51, "symmetry_number": 1}, "SiH3F": {"spin": "singlet", "reacting_bonds": ["Si–F 1.61 Å, order 1.06"], "charges_e": ["Si +0.43"], "dipole_D": 1.32, "symmetry_number": 3}}, "reaction_enthalpy_at_298_K_kJ_mol": {"ωB97M-V": 29.2, "PW6B95-D3(BJ)": 32.0, "PBE0-D3(BJ)": 44.9, "r²SCAN-D4": 55.4, "CCSD(T)": 28.2, "range": "27.2 kJ/mol, 72% of their mean size", "signs": "agree"}, "of_which_zero_point_kJ_mol": 2.3, "reaction_entropy_at_298_K_J_mol_K": 31.7, "ωB97M-V_reaction_free_energy_at_1_bar_kJ_mol": {"100 °C": 17.9, "200 °C": 15.5, "300 °C": 13.4, "400 °C": 11.3}, "paths": [{"whole_spin": "singlet", "tries": 128, "path": "The lowest found. A lower one may exist.", "stages": [{"saddle_between": "the reactants' complex and the products' complex, by descents on the potential, whose saddle is like this one", "imaginary_mode_cm-1": "215i", "enthalpy_over_the_free_reactants_at_298_K_kJ_mol": {"ωB97M-V": 192.2, "PW6B95-D3(BJ)": 175.7, "PBE0-D3(BJ)": 189.8, "r²SCAN-D4": 188.4, "CCSD(T)": 196.6, "range": "20.9 kJ/mol, 11% of their mean size", "signs": "agree"}, "of_which_zero_point_kJ_mol": 11.7, "entropy_at_298_K_J_mol_K": -163.8, "parting": ["W–F 2.01 Å, order 0.61", "Si–Si 2.52 Å, order 0.65"], "forming": ["W–Si 2.94 Å, order 0.39", "Si–F 1.97 Å, order 0.39"], "other_bonds_between_the_two": ["W–Si 3.03 Å, order 0.24"], "charge_on_the_first_reactants_atoms_e": -0.07, "structure_Å": "W 0.00 0.00 0.00; F 1.37 0.58 1.08; F -0.71 1.68 0.26; F -1.53 -0.40 0.95; F -0.94 -0.52 -1.49; F 0.87 1.17 -1.38; F 0.42 -1.64 0.82; Si 1.59 -2.06 -1.37; H 0.26 -2.71 -1.42; H 2.49 -2.71 -0.41; H 2.13 -2.11 -2.76; Si 2.60 0.24 -1.55; H 3.68 -0.79 -1.42; H 3.08 1.31 -0.66; H 2.49 0.52 -2.99"}]}], "rates": {"°C": [100, 200, 300, 400], "log10_rate_constant_cm3_per_molecule_and_s": {"ωB97M-V": [-41.9, -36.1, -32.3, -29.6], "PW6B95-D3(BJ)": [-39.6, -34.3, -30.8, -28.3], "PBE0-D3(BJ)": [-41.6, -35.8, -32.1, -29.4], "r²SCAN-D4": [-41.4, -35.7, -31.9, -29.3], "CCSD(T)": [-42.5, -36.6, -32.7, -29.9], "range": [2.9, 2.3, 1.9, 1.6]}, "ωB97M-V_log10_chance_per_collision": [-32.4, -26.6, -22.9, -20.2], "ωB97M-V_limited_at_300_°C_by": "a saddle", "ωB97M-V_tunnelling_factor_at_the_highest_saddle": [1.0, 1.0, 1.0, 1.0]}, "run_times": ["search over shapes, conformers and spins, with the learned potential OrbMol-v2, 4 runs (5 to 10 atoms): 13 to 26 s each on 4 vCPUs (Intel Xeon).", "ωB97X-D3(BJ) relaxations and vibrations, and single points in four functionals, in PySCF, 2 runs (7 to 10 atoms): 278 to 481 s each on 8 vCPUs (AMD EPYC).", "ωB97X-D3(BJ) relaxations and vibrations, and single points in four functionals, in PySCF, 2 runs (5 to 8 atoms): 30 to 60 s each on 4 vCPUs (AMD EPYC).", "search for a reaction's path, with the learned potential OrbMol-v2, 2 runs (15 atoms): 345 to 371 s each on 16 vCPUs (AMD EPYC).", "ωB97X-D3(BJ) saddle search and vibrations, and single points in four functionals, in PySCF (15 atoms): 963 s on 16 vCPUs (AMD EPYC).", "CCSD(T) in a triple-zeta basis, and MP2 in that and a quadruple-zeta one, in PySCF (15 atoms): 5,010 s on 32 vCPUs (AMD EPYC).", "CCSD(T) in a triple-zeta basis, and MP2 in that and a quadruple-zeta one, in PySCF, 2 runs (7 to 10 atoms): 630 to 1,625 s each on 16 vCPUs (AMD EPYC).", "CCSD(T) in a triple-zeta basis, and MP2 in that and a quadruple-zeta one, in PySCF, 2 runs (5 to 8 atoms): 18 to 59 s each on 4 vCPUs (AMD EPYC)."]}